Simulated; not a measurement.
{"formula": "ScNb4S8", "space_group": "P6_3/mmc", "property": "Bader charges", "method": {"name": "r²SCAN, with Bader's analysis of the density", "program": "our DFT code", "known_error": "In our tests on over 100 crystals, our DFT code's and VASP's mean charges of an element differed by 0.01 e in the median, and by about 0.3 e at most, in perchlorates, where our DFT code's match a calculation with all the electrons."}, "notes": ["Sites are numbered by element in the order of the structure's list, and are given only where an element's atoms differ by 0.05 e or more.", "A Bader charge is not an oxidation state: in a salt it's usually smaller, and in an alloy it also counts how the atoms share the space.", "Our own script averages the atoms' charges, and gives any maximum of the density on a bond between two like atoms of a non-metal or metalloid to those atoms.", "Electrons between the atoms, as in an electride, count as an atom's unless the density has a maximum there."], "values": {"mean_charges_e": {"Sc": 1.83, "Nb": 1.58, "S": -1.02}, "charges_of_unlike_sites_e": {"S1": -0.9, "S2": -1.06}, "mean_basin_volumes_Å3": {"Sc": 10.3, "Nb": 13.2, "S": 23.6}}, "structure": {"cell": {"a": 6.713, "c": 12.902}, "sites": [["Sc", "2a", 0, 0, 0], ["Nb", "2b", 0, 0, 0.25], ["Nb", "6h", 0.4943, 0.9886, 0.25], ["S", "4f", "1/3", "2/3", 0.1276], ["S", "12k", 0.1677, 0.3354, 0.6293]], "relaxed_in": "r²SCAN", "starting_structure": "a guess, made by putting other elements into another crystal's structure, and relaxing or resizing it with learned potentials"}, "ground_state": {"method": "r²SCAN", "program": "our DFT code", "energy_above_hull_meV_per_atom": 0, "magnetic_order": "none"}, "notes_on_the_results": {"notes": ["The remaining notes are on the crystal's structure and ground state.", "The ground state's Fermi level lies about 0.9 eV below a gap of about 0.3 eV, with 2 holes between them for every 26 atoms."]}, "run_times": {"this_property": ["Our DFT code, r²SCAN single point with Bader charges (26 atoms, 256 k-points, spin-polarised): 1.7 min on 16 vCPUs (AMD EPYC)."]}}